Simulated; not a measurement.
{"formula": "Sr4Mg3F14", "space_group": "P-62m", "property": "elastic stiffness", "method": {"name": "r²SCAN, from the stresses under strains of about 1% with the atoms relaxed, at 0 K", "program": "dft", "known_error": "In our tests of r²SCAN on semiconductors and insulators without moments, the bulk modulus was typically 6% from the measured one (167 crystals), and the shear modulus 4%, mostly too high (57)."}, "notes": ["The constants are the independent ones, in Voigt's notation, with x along a and y in the plane of a and b.", "The first three moduli are a polycrystal's, as Hill's means of Reuss's and Voigt's bounds, and they give the sound speeds and the Debye temperature. The hydrostatic bulk modulus is a single crystal's, in the limit of zero pressure. The minimum conductivity is Cahill's estimate of what vibrations alone would carry in the same solid fully disordered, at high temperature, and isn't the crystal's.", "An elastically stable crystal can still have unstable vibrations.", "The remaining notes are on the crystal's structure and ground state.", "The gap of a halide in r²SCAN is typically 25 to 35% too narrow, by our tests."], "values": {"bulk_modulus_GPa": 79.3, "shear_modulus_GPa": 37.0, "young_modulus_GPa": 96.1, "poisson_ratio": 0.3, "elastically_stable": true, "elastic_constants_GPa": {"C11": 122, "C12": 51.5, "C13": 60.2, "C33": 128, "C44": 42.5}, "density_g_per_cm3": 4.14, "hydrostatic_bulk_modulus_GPa": 79.2, "bulk_modulus_bounds_GPa": [79.2, 79.4], "shear_modulus_bounds_GPa": [36.7, 37.3], "universal_anisotropy_index": 0.08, "bulk_over_shear_modulus": 2.14, "young_moduli_along_x_y_z_GPa": [87.6, 87.6, 85.9], "linear_compressibilities_along_x_y_z_per_TPa": [4.54, 4.54, 3.55], "longitudinal_sound_speed_km_per_s": 5.58, "transverse_sound_speed_km_per_s": 2.99, "mean_sound_speed_km_per_s": 3.34, "debye_temperature_K": 421, "minimum_lattice_thermal_conductivity_W_per_m_K": 1.2}, "structure": {"cell": {"a": 6.674, "c": 7.169}, "sites": [["Sr", "2c", "1/3", "2/3", 0], ["Sr", "2e", 0, 0, 0.2377], ["Mg", "3g", 0.4619, 0, 0.5], ["F", "2d", "1/3", "2/3", 0.5], ["F", "3f", 0.7345, 0, 0], ["F", "3g", 0.7571, 0, 0.5], ["F", "6i", 0.3928, 0, 0.2369]], "relaxed_in": "r²SCAN", "starting_structure": "a guess, made by putting other elements into another crystal's structure, and relaxing or resizing it with learned potentials"}, "ground_state": {"method": "r²SCAN", "program": "dft", "energy_above_hull_meV_per_atom": 25, "magnetic_order": "none"}, "run_times": {"this_property": ["r²SCAN relaxation in a fixed cell for the elastic constants, 5 runs (21 atoms, 100 k-points): from 8 s (1 step) to 28 s (4 steps) on 16 vCPUs (AMD EPYC), summing to 1.7 min."]}}